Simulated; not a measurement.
{"formula": "Cu6GeWSe8", "space_group": "P6_3mc", "property": "effective masses", "method": {"name": "r²SCAN without spin–orbit coupling or phonons, as the bare bands' conductivity masses, averaged over each edge's carriers at 300 K", "program": "The DFT code and BoltzTraP2 26.3.1"}, "notes": ["A carrier's mass is the harmonic mean over directions.", "The distance to the next band is the least at one k-point, among the states within 0.1 eV of the edge.", "Spin–orbit coupling on its heavy atoms can change the masses markedly.", "Spin–orbit coupling splits a degenerate valence top, and can make the holes' density-of-states mass lighter.", "The calculated cell is nearly 4 copies of a smaller one. That folds the bands, so the next band can be the same one, brought from another wavevector.", "The remaining notes are on the crystal's structure and ground state.", "r²SCAN puts Cu's and Ag's filled d levels too high, so such a compound's gap is typically 0.6 to 1.1 eV too narrow, and can close."], "caution": "Some of these results are doubtful; see the notes after them.", "structure": {"cell": {"a": 7.874, "c": 12.922}, "sites": [["Cu", "6c", 0.165, 0.835, 0], ["Cu", "6c", 0.5002, 0.4998, 0.254], ["Ge", "2a", 0, 0, 0.25], ["W", "2b", "1/3", "2/3", 0.879], ["Se", "2a", 0, 0, 0.4355], ["Se", "2b", "1/3", "2/3", 0.6937], ["Se", "6c", 0.167, 0.833, 0.1874], ["Se", "6c", 0.4992, 0.5008, 0.9399]], "relaxed_in": "r²SCAN", "starting_structure": "a guess, made by putting other elements into another crystal's structure, and relaxing or resizing it with learned potentials"}, "values": {"electron_mass_mₑ": 0.19, "electron_masses_by_direction_mₑ": {"in the ab plane": 0.17, "along c": 0.22}, "electron_density_of_states_mass_mₑ": 0.17, "effective_density_of_conduction_states_at_300_K_per_cm3": 1.8e+18, "distance_to_the_next_conduction_band_eV": 0.24, "hole_mass_mₑ": 1.3, "hole_masses_by_direction_mₑ": {"in the ab plane": 1.4, "along c": 1.3}, "hole_density_of_states_mass_mₑ": 2.6, "effective_density_of_valence_states_at_300_K_per_cm3": 1e+20, "distance_to_the_next_valence_band_eV": 0.0}, "ground_state": {"method": "r²SCAN", "program": "dft", "energy_above_hull_meV_per_atom": 0, "magnetic_order": "none"}, "notes_on_the_results": {"notes": ["Two bands meet at the valence top, to within 5 meV.", "The gap of these bands, 0.64 eV, is well under HSE06's with spin–orbit coupling, 1.33, so a light band's mass is probably too light."], "on_the_method": {"known_error": "These bands' gap is far from HSE06's, which our tests don't cover, and a light band's mass can then be off by a factor of two or more."}}, "run_times": {"this_property": ["r²SCAN single point with band energies, 6 runs (32 atoms, 48 k-points): from 33 s (bands at 27 k-points) to 3.9 min (bands at 320 k-points) on 16 vCPUs, summing to 11 min.", "BoltzTraP2, band interpolation and Boltzmann transport (32 atoms, 10 bands, 139 irreducible k-points): 13 s on 4 vCPUs (AMD EPYC).", "Together these used 2.8 vCPU-hours."]}}